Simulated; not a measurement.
{"property": "how strain changes a point defect's energies", "host": "bixbyite Y2O3", "formula": "Y2O3", "defect": "N on a site of O paired with an interstitial H", "symbol": "N_O–H_i", "method": "Plane-wave PAW DFT, in a supercell of 160 sites with one k-point away from Γ, Gaussian smearing of 0.01 eV and no symmetry, at 0 K and without vibrations, dispersion or spin–orbit coupling. Each charge starts from its own lowest site, structure and spin, which a search of many sites, rebonded shapes and random moves had found in r²SCAN and HSE06, without strain and with an older build. HSE06 relaxed the atoms to 0.005 eV/Å without strain, and to 0.01 at each strain of the series. DD-r²SCAN and r²SCAN each moved the atoms again, without strain. Each method has its own lattice and elastic constants, and its cutoff's middle is 510 eV in HSE06, 570 eV in DD-r²SCAN and 570 eV in r²SCAN. DD-r²SCAN is a dielectric-dependent global hybrid on r²SCAN, whose 26.7% of exact exchange is the inverse of r²SCAN's optical permittivity. Each relaxed cell was searched for lower electronic states, with an open shell's net spin held. A strained one starts from the unstrained structure and magnetic order, so another form may come lower under strain. Dipoles come from the stress less the perfect supercell's, averaged over the defect's own symmetry. Charged formation energies have Kumagai and Oba's correction, with r²SCAN's static permittivity and its slope in the strain. Their dipoles take the band edge's own slope, in place of the program's estimated offset.", "known_error": "Against measurements, and as a share of their mean size, HSE06 missed the volumes of 12 dopants in Si, Ge, GaAs and diamond by 20% on average, the pressure shifts of 16 levels in Si, Ge, GaAs and InP by 19%, and the traceless dipoles of 6 defects in Si and diamond by 26%, with every clear sign right. Most of those levels' shifts are largely the band's own. No other host was checked, and so no oxide or nitride.", "definitions": "Strain and stress are positive in tension. The conventional cell's a lies along x and its b in the plane of x and y, and tensors are listed as xx, yy, zz, yz, xz and xy. The elastic dipole is minus the formation energy's slope in the strain, with the atoms' chemical potentials fixed. The relaxation volume is that energy's slope in the pressure, where 1 Å³ is 6.24 meV/GPa. It's the crystal's change of volume at a fixed number of sites. An atom's listed neighbours are only its nearest, and may leave out bonds that are over about a tenth longer. A charged defect's values depend on where its electrons go, and have the Fermi level tied to the valence band's top unless they name the conduction band. Where a strain splits either edge, dipoles and slopes take its mean, while the series takes the highest valence state and the lowest conduction one. Under biaxial strain the crystal is a film on the named plane with a free face, and under uniaxial stress a bar along the named direction with free sides, both by linear elasticity. Slopes are for the printed orientation under each equivalent plane or direction. The series takes at each sign the one that lowers the energy most, as if the defect could turn. Each charge is oriented and turned by itself, so the difference of two charges' printed slopes needn't be a level's. The values hold only for the printed form and its copies under the host's symmetry. Any form on an unlike site or along an unlike bond wasn't strained, though it can lie close in energy and have slopes of the other sign.", "notes": ["At the charge +3: In the search this pair lay above its separated parts at every Fermi level, so it isn't bound, and would last only while they can't move.", "At the charge -2: In the search this pair lay above its separated parts at every Fermi level, so it isn't bound, and would last only while they can't move.", "By the search it can also take the charge +4 and +5, at which it wasn't strained.", "All the methods share a supercell and k-point that needn't have the host's symmetry. Where an unpaired electron has nearly equal orbitals to choose from, that can pick one or turn the dipole."], "host_crystal": {"space_group": "Ia-3", "a_b_c_Å": {"HSE06": [10.587, 10.587, 10.587], "DD-r²SCAN": [10.566, 10.566, 10.566], "r²SCAN": [10.609, 10.609, 10.609]}, "volume_per_atom_Å3": {"HSE06": 14.83, "DD-r²SCAN": 14.75, "r²SCAN": 14.93}, "bulk_modulus_GPa": {"HSE06": 149, "DD-r²SCAN": 156, "r²SCAN": 149}, "elastic_constants_in_HSE06_GPa": {"C11": 226, "C12": 110, "C44": 76}, "band_gap_eV": {"HSE06": 5.69, "DD-r²SCAN": 6.87, "r²SCAN": 4.67}, "gap_under_pressure_meV_per_GPa": {"HSE06": 28.9, "DD-r²SCAN": 29.2, "r²SCAN": 27.2}, "dipole_to_add_per_unit_charge_for_the_conduction_band_in_HSE06_eV": [4.3, 4.3, 4.3, 0.0, 0.0, 0.0]}, "states": [{"charge": 3, "net_spin_μB": 1, "structure_in_HSE06": {"point_group_within_0.04_Å": "1", "in_words": "One N has 1 O at 1.37 Å and 1 Y at 2.30 Å, and lies 0.99 Å from a site of O, which in the perfect crystal has 4 neighbours at a mean 2.28 Å. One H lies between the sites, with 1 O at 0.98 Å. The host's other largest moves are O by 0.84 Å and O by 0.40 Å. The largest moments, in μB, are 0.60 on N and 0.24 on O.", "nearest_atoms_Å": ["N -0.41 1.49 -0.99", "H 0.41 -1.49 0.99", "O -0.22 -1.76 0.29", "O -0.47 2.50 -1.92", "Y -2.62 1.97 -1.39"]}, "Bader_charges_and_volumes_in_HSE06": "N -0.65 e and 15.2 Å³; H +0.59 e and 1.7 Å³; the perfect host's O -1.49 e and 16.2 Å³; the perfect host's Y +2.23 e and 12.8 Å³", "elastic_dipole_eV": {"HSE06": [14.3, 9.2, 5.2, 1.9, -0.8, -1.0], "DD-r²SCAN": [14.2, 9.0, 5.0, 1.9, -0.8, -1.1], "r²SCAN": [13.9, 8.9, 5.1, 1.9, -0.9, -1.0]}, "relaxation_volume_Å3": {"HSE06": 10.3, "DD-r²SCAN": 9.7, "r²SCAN": 10.0}, "relaxation_volume_with_the_Fermi_level_at_the_conduction_band_Å3": {"HSE06": 24.2, "DD-r²SCAN": 23.7, "r²SCAN": 23.1}, "slopes_of_the_formation_energy": {"meV_per_%_of_biaxial_strain": {"(0 0 1)": {"HSE06": -184, "DD-r²SCAN": -182, "r²SCAN": -177}, "(0 1 0)": {"HSE06": -105, "DD-r²SCAN": -103, "r²SCAN": -100}, "(1 0 0)": {"HSE06": -5, "DD-r²SCAN": 2, "r²SCAN": -1}}, "meV_per_%_of_strain_under_uniaxial_stress": {"[1 1 0]": {"HSE06": -62, "DD-r²SCAN": -60, "r²SCAN": -60}, "[1 -1 0]": {"HSE06": -86, "DD-r²SCAN": -87, "r²SCAN": -83}, "[1 0 -1]": {"HSE06": -52, "DD-r²SCAN": -51, "r²SCAN": -52}, "[1 0 1]": {"HSE06": -33, "DD-r²SCAN": -32, "r²SCAN": -29}, "[0 1 -1]": {"HSE06": 21, "DD-r²SCAN": 23, "r²SCAN": 23}, "[0 1 1]": {"HSE06": -25, "DD-r²SCAN": -22, "r²SCAN": -23}}}}, {"charge": 0, "net_spin_μB": 0, "structure_in_HSE06": {"point_group_within_0.1_Å": "1", "in_words": "One N has 1 H at 1.03 Å and 4 Y at 2.31 to 2.39 Å, and lies on a site of O, which in the perfect crystal has 4 neighbours at a mean 2.28 Å. One H lies between the sites, with 1 N at 1.03 Å.", "nearest_atoms_Å": ["N -0.33 -0.30 -0.25", "H 0.33 0.30 0.25", "Y 0.76 0.70 -2.02", "Y 0.41 -2.03 1.14", "Y -1.97 0.66 1.14", "Y -1.87 -1.59 -1.54"]}, "Bader_charges_and_volumes_in_HSE06": "N -1.70 e and 16.6 Å³; H +0.29 e and 3.2 Å³", "elastic_dipole_eV": {"HSE06": [2.6, 3.0, -1.8, -2.0, -0.3], "DD-r²SCAN": [2.8, 3.2, 4.7, -1.9, -2.1, -0.3], "r²SCAN": [2.6, 3.0, -1.8, -2.0, -0.3]}, "relaxation_volume_Å3": {"HSE06": 3.6, "DD-r²SCAN": 3.6, "r²SCAN": 3.6}, "slopes_of_the_formation_energy": {"meV_per_%_of_biaxial_strain": {"(0 0 1)": {"HSE06": -11, "DD-r²SCAN": -12, "r²SCAN": -11}, "(0 1 0)": {"HSE06": -42, "DD-r²SCAN": -43, "r²SCAN": -41}, "(1 0 0)": {"HSE06": -50, "DD-r²SCAN": -52, "r²SCAN": -49}}, "meV_per_%_of_strain_under_uniaxial_stress": {"[1 1 0]": {"HSE06": -1, "DD-r²SCAN": -2, "r²SCAN": -1}, "[1 -1 0]": {"HSE06": -8, "DD-r²SCAN": -8, "r²SCAN": -8}, "[1 0 -1], [0 1 -1]": {"HSE06": -41, "DD-r²SCAN": -43, "r²SCAN": -41}, "[1 0 1]": {"HSE06": 7, "DD-r²SCAN": 8, "r²SCAN": 8}, "[0 1 1]": {"HSE06": 1, "DD-r²SCAN": 2, "r²SCAN": 2}}}}, {"charge": -2, "net_spin_μB": 0, "structure_in_HSE06": {"point_group_within_0.1_Å": "1", "in_words": "One H lies between the sites, with 4 Y at 2.29 to 2.32 Å and 6 O at 2.53 to 2.60 Å. One N has 4 Y at 2.20 to 2.30 Å, and lies on a site of O, which in the perfect crystal has 4 neighbours at a mean 2.28 Å.", "nearest_atoms_Å": ["H 1.40 -1.24 -0.04", "N -1.40 1.23 0.03", "Y -2.44 -0.36 1.13", "Y -2.40 2.56 -1.45", "Y 0.17 2.61 0.80", "Y 0.27 -2.59 1.44", "Y -0.11 -0.07 -1.35", "Y 2.73 -2.56 -1.38", "Y 2.75 0.25 1.08", "O 1.86 -1.29 2.45", "O 1.50 1.25 -0.50", "O -1.10 -1.74 -0.09", "O 3.99 -1.28 0.02", "O 1.34 -3.83 -0.10", "O 1.46 -1.18 -2.64"]}, "Bader_charges_and_volumes_in_HSE06": "H -0.67 e and 8.4 Å³; N -1.93 e and 19.0 Å³", "elastic_dipole_eV": {"HSE06": [7.9, 7.7, 7.9, -1.6, 0.2, 1.5], "DD-r²SCAN": [8.2, 8.1, 8.2, -1.7, 0.2, 1.7], "r²SCAN": [7.8, 7.6, 7.7, -1.6, 0.2, 1.6]}, "relaxation_volume_Å3": {"HSE06": 8.4, "DD-r²SCAN": 8.4, "r²SCAN": 8.3}, "relaxation_volume_with_the_Fermi_level_at_the_conduction_band_Å3": {"HSE06": -0.8, "DD-r²SCAN": -1.0, "r²SCAN": -0.4}, "slopes_of_the_formation_energy": {"meV_per_%_of_biaxial_strain": {"(0 0 1)": {"HSE06": -80, "DD-r²SCAN": -81, "r²SCAN": -76}, "(0 1 0)": {"HSE06": -83, "DD-r²SCAN": -83, "r²SCAN": -79}, "(1 0 0)": {"HSE06": -78, "DD-r²SCAN": -80, "r²SCAN": -74}}, "meV_per_%_of_strain_under_uniaxial_stress": {"[1 1 0], [0 1 -1]": {"HSE06": -50, "DD-r²SCAN": -53, "r²SCAN": -49}, "[1 -1 0]": {"HSE06": -14, "DD-r²SCAN": -13, "r²SCAN": -12}, "[1 0 -1]": {"HSE06": -31, "DD-r²SCAN": -31, "r²SCAN": -29}, "[1 0 1]": {"HSE06": -36, "DD-r²SCAN": -36, "r²SCAN": -34}, "[0 1 1]": {"HSE06": -13, "DD-r²SCAN": -12, "r²SCAN": -11}}}}], "levels": [{"transition": "(+3/0)", "above_the_valence_band_eV": {"HSE06": 1.25, "DD-r²SCAN": 1.86, "r²SCAN": 0.42}, "growth_of_its_distance_from_the_valence_band_meV_per_GPa": {"HSE06": -14, "DD-r²SCAN": -13, "r²SCAN": -13}, "growth_of_its_distance_from_the_conduction_band_meV_per_GPa": {"HSE06": 43, "DD-r²SCAN": 42, "r²SCAN": 40}}, {"transition": "(0/-2)", "above_the_valence_band_eV": {"HSE06": 4.54, "DD-r²SCAN": 5.27, "r²SCAN": 3.71}, "growth_of_its_distance_from_the_valence_band_meV_per_GPa": {"HSE06": 15, "DD-r²SCAN": 15, "r²SCAN": 14}, "growth_of_its_distance_from_the_conduction_band_meV_per_GPa": {"HSE06": 14, "DD-r²SCAN": 14, "r²SCAN": 13}}], "agreement_of_the_methods": "Each of the defect's volumes and slopes has 3 methods. Of the 31 that aren't close to zero, they agree on every sign, and their range is a median 6% of the largest size. They agree on the order of the charges' volumes.", "series_in_HSE06": {"hydrostatic_pressure": {"volume_change_%": [-1.5, 0.0, 1.5], "pressure_GPa": [2.31, 0.0, -2.16], "band_gap_eV": [5.75, 5.685, 5.621], "charge_+3": {"change_in_formation_energy_meV": [140, 0, -145], "the_same_at_the_conduction_band_meV": [334, 0, -338], "mean_distance_from_N_to_its_1_nearest_O_Å": [1.369, 1.37, 1.371], "mean_distance_from_H_to_its_1_nearest_O_Å": [0.985, 0.984, 0.983]}, "charge_0": {"change_in_formation_energy_meV": [51, 0, -50], "mean_distance_from_N_to_its_1_nearest_H_Å": [1.028, 1.028, 1.029], "mean_distance_from_H_to_its_1_nearest_N_Å": [1.028, 1.028, 1.029]}, "charge_-2": {"change_in_formation_energy_meV": [118, 0, -117], "mean_distance_from_H_to_its_4_nearest_Y_Å": [2.294, 2.306, 2.317], "mean_distance_from_N_to_its_4_nearest_Y_Å": [2.229, 2.237, 2.245]}, "(+3/0)_above_the_valence_band_eV": [1.224, 1.253, 1.285], "(0/-2)_above_the_valence_band_eV": [4.57, 4.503]}, "biaxial_strain_on_(0 0 1)_unless_another_is_named": {"strain_%": [-2.0, -1.0, 0.0, 1.0, 2.0], "stress_GPa": [-4.82, -2.34, 0.0, 2.22, 4.31], "volume_change_per_unit_strain": 1.02, "band_gap_eV": [5.732, 5.714, 5.685, 5.617, 5.537], "rise_of_the_valence_top_beyond_its_mean_slope_meV": [33, 13, 0, 23, 56], "charge_+3": {"plane": ["(1 0 0)", "(1 0 0)", null, "(0 0 1)", "(0 0 1)"], "change_in_formation_energy_meV": [71, 37, 0, -122, -223], "the_same_at_the_conduction_band_meV": [211, 123, 0, -326, -668], "mean_distance_from_N_to_its_1_nearest_O_Å": [1.369, 1.37, 1.37, 1.371, 1.371], "mean_distance_from_H_to_its_1_nearest_O_Å": [0.982, 0.984, 0.984, 0.985, 0.984]}, "charge_0": {"plane": ["(0 0 1)", "(0 0 1)", null, "(1 0 0)", "(1 0 0)"], "change_in_formation_energy_meV": [22, 11, 0, -49, -97], "mean_distance_from_N_to_its_1_nearest_H_Å": [1.028, 1.028, 1.028, 1.028, 1.028], "mean_distance_from_H_to_its_1_nearest_N_Å": [1.028, 1.028, 1.028, 1.028, 1.028]}, "charge_-2": {"plane": ["(1 0 0)", "(1 0 0)", null, "(0 1 0)", "(0 1 0)"], "change_in_formation_energy_meV": [107, 55, 0, -122, -257], "mean_distance_from_H_to_its_4_nearest_Y_Å": [2.29, 2.298, 2.306, 2.313, 2.32], "mean_distance_from_N_to_its_4_nearest_Y_Å": [2.224, 2.23, 2.237, 2.24, 2.243]}, "(+3/0)_above_the_valence_band_eV": [1.237, 1.245, 1.253, 1.278, 1.296]}, "uniaxial_stress_along_[1 1 0]_unless_another_is_named": {"strain_%": [-1.0, 0.0, 1.0], "stress_GPa": [-1.86, 0.0, 1.8], "volume_change_per_unit_strain": 0.41, "band_gap_eV": [5.696, 5.685, 5.658], "rise_of_the_valence_top_beyond_its_mean_slope_meV": [5, 0, 8], "charge_+3": {"direction": ["[0 1 -1]", null, "[1 -1 0]"], "change_in_formation_energy_meV": [-10, 0, -71], "the_same_at_the_conduction_band_meV": [23, 0, -153], "mean_distance_from_N_to_its_1_nearest_O_Å": [1.37, 1.37, 1.371], "mean_distance_from_H_to_its_1_nearest_O_Å": [0.985, 0.984, 0.984]}, "charge_0": {"direction": ["[1 0 1]", null, "[1 0 -1]"], "change_in_formation_energy_meV": [-7, 0, -41], "mean_distance_from_N_to_its_1_nearest_H_Å": [1.028, 1.028, 1.028], "mean_distance_from_H_to_its_1_nearest_N_Å": [1.028, 1.028, 1.028]}, "charge_-2": {"direction": ["[0 1 1]", null, "[1 1 0]"], "change_in_formation_energy_meV": [1, 0, -66], "mean_distance_from_H_to_its_4_nearest_Y_Å": [2.303, 2.306, 2.309], "mean_distance_from_N_to_its_4_nearest_Y_Å": [2.236, 2.237, 2.242]}, "(+3/0)_above_the_valence_band_eV": [1.254, 1.253, 1.264]}}, "run_times": ["HSE06 relaxation and search for lower states of the perfect supercell, in the DFT code (160 atoms): 39 s on one H200.", "HSE06 relaxation and search for lower states, in the DFT code, 3 runs (161 atoms): 40 to 59 s each on one H100.", "HSE06 relaxations and searches for lower states under strain of the perfect supercell, in the DFT code, 7 runs (160 atoms): 62 to 134 s each on one H200.", "HSE06 relaxations and searches for lower states under strain of the perfect supercell, in the DFT code, 3 runs (160 atoms): 72 to 123 s each on one H100.", "HSE06 relaxations and searches for lower states under strain, in the DFT code, 3 runs (161 atoms): 263 to 329 s each on one H100.", "DD-r²SCAN relaxation and search for lower states of the perfect supercell, in the DFT code (160 atoms): 51 s on one H200.", "DD-r²SCAN relaxation and search for lower states, in the DFT code, 3 runs (161 atoms): 57 to 88 s each on one H100.", "r²SCAN relaxation and search for lower states of the perfect supercell, in the DFT code (160 atoms): 117 s on 16 vCPUs (AMD EPYC).", "r²SCAN relaxation and search for lower states, in the DFT code, 3 runs (161 atoms): 166 to 642 s each on 16 vCPUs (AMD EPYC, Intel Xeon)."]}